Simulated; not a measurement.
{"material": "amorphous Sb₁₄Ge₁₂Se₅₉.₂S₁₄.₈", "family": "chalcogenide glasses", "design": {"Ge": 12, "As": 0, "Sb": 14, "Si": 0, "Ga": 0, "chalcogens": {"Se": 80, "S": 20}}, "nominal_atomic_percent": {"Sb": 14, "Ge": 12, "Se": 59.2, "S": 14.8}, "method": "One small cell of this glass. Two learned potentials were used, both NEPs fitted to r²SCAN-D3. The second is the first, fitted further with 1,739 structures of Sb with S, Se or Te. The second quenched this cell from the melt, at the density of its own larger glasses. The first's quench, which is also among the runs, only gave the glass's own record its density. r²SCAN-D3 in the DFT code relaxed the atoms without spin, with the volume held, and HSE06 was run on the result. A gap lies between a cell's highest filled and lowest empty levels at Γ. The gap without tail states leaves about four orbitals per hundred atoms out of each band. The formation energy is from the elements' crystals, with no correction. The quench is many orders of magnitude faster than any real melt's, and the glass has no hydrogen or pores, so a deposited film may be denser or lighter. This composition may crystallise or unmix when it is really melted. The potentials' structures are approximate, which can leave the gaps a little too narrow, and the second's haven't been compared with measurements.", "check_against_measurements": "None of these values has been checked against measurements.", "atoms_in_the_cell": {"Ge": 10, "S": 12, "Sb": 12, "Se": 49}, "shows_crystalline_order": false, "formation_energy_ev_per_atom": -0.126, "r2scan_gap_ev": null, "r2scan_gap_without_tail_states_ev": 1.694, "hse06_gap_ev": null, "hse06_gap_without_tail_states_ev": 2.241, "relaxation": {"converged": true, "largest_force_left_ev_per_angstrom": 0.04}, "structure_from_the_learned_potential": {"cubic_cell_side_angstrom": 13.782, "positions_angstrom": {"Ge": [[9.719, 0.454, 7.362], [0.573, 7.458, 12.978], [1.063, 0.077, 9.818], [8.562, 5.044, 13.546], [2.422, 3.264, 10.241], [12.701, 0.941, 7.162], [12.876, 7.667, 5.926], [13.435, 0.974, 1.033], [6.751, 2.953, 11.326], [4.354, 10.287, 8.03]], "S": [[3.439, 2.824, 12.225], [0.706, 13.461, 7.638], [11.322, 13.389, 6.001], [3.816, 2.854, 8.534], [3.219, 13.502, 10.29], [5.259, 10.209, 10.055], [13.266, 6.273, 4.233], [10.777, 10.475, 10.993], [8.485, 1.755, 5.972], [1.354, 0.2, 13.606], [0.46, 2.186, 10.238], [0.867, 7.739, 7.283]], "Sb": [[5.138, 5.008, 8.451], [3.403, 2.936, 1.541], [3.114, 11.111, 10.925], [5.292, 0.744, 4.365], [6.158, 9.158, 0.394], [6.767, 12.649, 0.602], [10.699, 7.92, 0.736], [1.16, 1.425, 4.307], [10.503, 10.063, 3.881], [7.657, 6.833, 6.001], [8.89, 5.956, 9.849], [6.725, 10.709, 4.107]], "Se": [[8.407, 13.764, 10.658], [8.636, 2.839, 12.714], [1.618, 5.503, 10.296], [12.036, 11.556, 9.604], [4.411, 7.287, 3.107], [7.989, 10.693, 13.162], [11.649, 11.912, 0.725], [7.355, 7.56, 8.495], [8.347, 12.692, 8.574], [7.588, 6.6, 12.028], [3.522, 8.979, 4.506], [11.588, 8.395, 11.054], [8.041, 12.623, 2.885], [12.618, 9.955, 5.426], [13.466, 12.545, 11.237], [12.68, 13.074, 2.512], [13.561, 2.82, 6.024], [2.898, 7.573, 13.59], [7.486, 3.753, 9.142], [7.411, 3.279, 2.637], [11.173, 1.653, 8.815], [9.852, 5.358, 6.288], [11.759, 1.614, 13.274], [3.705, 12.754, 5.411], [10.451, 7.522, 3.36], [13.26, 8.246, 1.105], [10.883, 5.421, 0.064], [2.086, 10.475, 8.615], [2.987, 0.359, 1.33], [5.928, 2.094, 1.262], [5.904, 4.886, 5.982], [0.222, 2.885, 2.346], [2.565, 6.457, 1.879], [0.126, 8.791, 11.074], [0.223, 5.224, 12.242], [8.731, 10.215, 5.784], [3.516, 2.756, 4.321], [1.697, 5.713, 7.04], [11.115, 6.99, 7.396], [5.355, 12.204, 7.022], [4.784, 11.119, 1.427], [4.712, 8.44, 6.513], [1.501, 5.455, 4.694], [5.019, 4.381, 12.129], [7.517, 8.745, 2.588], [6.395, 1.548, 6.631], [6.142, 0.686, 10.905], [10.278, 13.585, 13.622], [7.328, 5.451, 1.767]]}}, "structure_relaxed_by_dft": {"cubic_cell_side_angstrom": 13.782, "positions_angstrom": {"Ge": [[9.563, 0.588, 7.163], [0.577, 7.816, 12.699], [1.062, 0.035, 9.743], [8.708, 5.107, 13.54], [2.344, 3.288, 10.267], [12.567, 0.945, 7.117], [13.099, 7.37, 5.825], [13.539, 0.759, 0.85], [6.847, 3.032, 11.233], [4.178, 10.247, 8.274]], "S": [[3.537, 2.754, 12.143], [0.162, 13.114, 7.783], [11.155, 13.639, 5.752], [3.723, 3.101, 8.513], [3.174, 13.631, 9.9], [5.239, 10.218, 10.197], [13.293, 6.198, 3.905], [10.57, 10.828, 11.287], [8.222, 1.807, 5.804], [1.568, 0.364, 13.354], [0.418, 2.149, 10.142], [1.235, 7.534, 6.988]], "Sb": [[4.483, 5.491, 8.25], [3.466, 2.912, 1.551], [2.991, 11.09, 11.155], [5.105, 0.397, 4.533], [6.01, 8.99, 0.684], [6.898, 12.492, 0.42], [10.733, 7.953, 0.877], [1.068, 1.258, 4.287], [10.82, 9.989, 4.051], [7.808, 6.901, 6.21], [8.981, 5.802, 9.784], [6.98, 10.957, 4.08]], "Se": [[8.363, 13.678, 10.577], [8.732, 2.901, 12.7], [1.484, 5.492, 10.409], [11.989, 11.578, 9.882], [4.46, 7.665, 3.278], [7.715, 10.335, 13.03], [11.577, 11.783, 0.434], [7.619, 7.689, 8.678], [8.403, 12.705, 8.447], [7.617, 6.519, 11.982], [3.846, 9.398, 4.744], [10.936, 8.482, 11.436], [8.319, 12.649, 2.616], [12.784, 9.741, 5.704], [0.031, 12.276, 11.318], [12.943, 12.668, 2.183], [13.739, 2.726, 6.057], [2.711, 8.695, 12.646], [7.466, 3.787, 9.097], [7.39, 3.25, 2.635], [10.977, 1.872, 8.602], [9.828, 5.151, 6.659], [11.891, 1.342, 13.025], [3.307, 12.95, 5.926], [10.625, 7.444, 3.553], [13.232, 8.636, 0.85], [11.016, 5.485, 0.125], [1.93, 10.206, 8.944], [3.133, 0.36, 1.113], [5.909, 1.993, 1.296], [5.917, 5.081, 6.074], [0.215, 2.626, 2.249], [2.563, 6.693, 2.273], [13.075, 8.258, 10.659], [0.852, 5.443, 12.804], [8.895, 10.432, 5.782], [3.419, 2.53, 4.288], [1.945, 5.441, 7.42], [11.645, 6.381, 7.501], [5.089, 12.236, 7.333], [4.819, 11.198, 1.369], [4.763, 8.462, 6.767], [1.598, 5.389, 3.965], [5.048, 4.398, 12.055], [7.542, 8.777, 2.81], [6.2, 1.517, 6.612], [6.18, 0.762, 10.913], [10.258, 13.695, 0.22], [7.335, 5.393, 1.732]]}}, "notes_on_the_results": {"why_null": "Values of r2scan_gap_ev and hse06_gap_ev that aren't known to be sound are left out."}, "run_times": ["the first learned potential's quench at 0.5 K/ps in LAMMPS, 4 melts to a run, 4 runs (399 to 400 atoms): 5,965 to 6,390 s each on 4 vCPUs (AMD EPYC).", "the second learned potential's quench at 0.5 K/ps in LAMMPS, 16 melts to a run: 10,046 s on 16 vCPUs (AMD EPYC).", "the second learned potential's quench of small cells in LAMMPS, 6 cells to a run: 103 s on 8 vCPUs (AMD EPYC).", "r²SCAN-D3 relaxation of the atoms in the DFT code, 6 cells to a run: 506 s on 16 vCPUs (Intel Xeon).", "HSE06 single point, 6 cells to a run: 271 s on 16 vCPUs (Intel Xeon).", "r²SCAN-D3 single point, 6 cells to a run: 100 s on 16 vCPUs (Intel Xeon)."]}